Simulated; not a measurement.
{"formula": "Ba4Ir3NbO12", "space_group": "R-3m", "property": "Raman spectrum", "method": {"name": "harmonic modes at Γ, from force constants, Born charges and Raman tensors by perturbation theory in r²SCAN, with Placzek's formula for a powder's areas at 532 nm and 300 K, off resonance", "program": "The DFT code, with our own scripts for the modes, their symmetries and their areas", "known_error": "In our tests on 40 insulators, half of 110 measured Raman lines were met within 1.4%, and nine in ten within 7%."}, "notes": ["Strongest means of largest area. Widths aren't calculated, and a narrow line may stand taller.", "Only a few kinds of bond are examined in naming a mode's motion, so it may also stretch others.", "The values leave out spin–orbit coupling."], "caution": "Some of these results are doubtful; see the notes after them.", "structure": {"cell": {"a": 5.784, "c": 28.605}, "sites": [["Ba", "6c", 0, 0, 0.2143], ["Ba", "6c", 0, 0, 0.3707], ["Ir", "3a", 0, 0, 0], ["Ir", "6c", 0, 0, 0.0877], ["Nb", "3b", 0, 0, 0.5], ["O", "18h", 0.1599, 0.8401, 0.9563], ["O", "18h", 0.1637, 0.8363, 0.5394]], "relaxed_in": "r²SCAN", "starting_structure": "a guess, made by putting other elements into another crystal's structure, and relaxing or resizing it with learned potentials"}, "values": {"lines_allowed_by_symmetry": 16, "strongest_line_cm-1": null, "strongest_line_percent_of_area": null, "strongest_line_efficiency_1e-9_per_cm_per_sr": null, "total_efficiency_1e-9_per_cm_per_sr": null, "lines": [{"frequency_cm-1": 78, "symmetry": "Eg", "area_percent_of_strongest": null, "kinetic_energy_and_motion": "Ba 45%, Ir 30%, O 25%"}, {"frequency_cm-1": 90, "symmetry": "A1g", "area_percent_of_strongest": null, "kinetic_energy_and_motion": "Ba 100%"}, {"frequency_cm-1": 104, "symmetry": "A1g", "area_percent_of_strongest": null, "kinetic_energy_and_motion": "Ba 99%"}, {"frequency_cm-1": 105, "symmetry": "Eg", "area_percent_of_strongest": null, "kinetic_energy_and_motion": "Ba 81%"}, {"frequency_cm-1": 122, "symmetry": "Eg", "area_percent_of_strongest": null, "kinetic_energy_and_motion": "Ba 70%, Ir 15%, O 15%"}, {"frequency_cm-1": 166, "symmetry": "Eg", "area_percent_of_strongest": null, "kinetic_energy_and_motion": "O 70%, Ir 26%"}, {"frequency_cm-1": 205, "symmetry": "A1g", "area_percent_of_strongest": null, "kinetic_energy_and_motion": "Ir 89%"}, {"frequency_cm-1": 287, "symmetry": "Eg", "area_percent_of_strongest": null, "kinetic_energy_and_motion": "O 87%"}, {"frequency_cm-1": 375, "symmetry": "Eg", "area_percent_of_strongest": null, "kinetic_energy_and_motion": "O 99%"}, {"frequency_cm-1": 381, "symmetry": "A1g", "area_percent_of_strongest": null, "kinetic_energy_and_motion": "O 98%"}, {"frequency_cm-1": 456, "symmetry": "Eg", "area_percent_of_strongest": null, "kinetic_energy_and_motion": "O 93%; stretches Ir–O"}, {"frequency_cm-1": 510, "symmetry": "A1g", "area_percent_of_strongest": null, "kinetic_energy_and_motion": "O 92%; stretches Ir–O"}, {"frequency_cm-1": 596, "symmetry": "Eg", "area_percent_of_strongest": null, "kinetic_energy_and_motion": "O 97%; stretches Ir–O"}, {"frequency_cm-1": 648, "symmetry": "A1g", "area_percent_of_strongest": null, "kinetic_energy_and_motion": "O 99%; stretches Ir–O"}, {"frequency_cm-1": 662, "symmetry": "Eg", "area_percent_of_strongest": null, "kinetic_energy_and_motion": "O 100%; stretches Ir–O and Nb–O"}, {"frequency_cm-1": 792, "symmetry": "A1g", "area_percent_of_strongest": null, "kinetic_energy_and_motion": "O 99%; stretches Ir–O and Nb–O"}], "optical_modes_by_where_symmetry_allows_them": {"Raman": "7A1g + 9Eg", "infrared": "8A2u + 10Eu", "neither Raman nor infrared": "2A1u + 2A2g"}, "mean_electronic_permittivity": 7.59}, "ground_state": {"method": "r²SCAN", "program": "dft", "energy_above_hull_meV_per_atom": 0, "magnetic_order": "none"}, "notes_on_the_results": {"notes": ["In r²SCAN the crystal has almost no gap, so any laser would be in resonance. So the lines' areas are unsettled, and nothing that rests on them counts as a value.", "By the unsettled areas, the line of largest area, at 205 cm⁻¹ and of symmetry A1g, has an efficiency of 52464 × 10⁻⁹ per cm and steradian, and 61% of the area of all the lines. Together, they have 86115 × 10⁻⁹ per cm and steradian.", "In the vibration at 205 cm⁻¹, with the largest move of an atom taken as 0.1 Å, the first-order changes of length include +0.02 Å for Nb–O (1.99 Å long), −0.02 to +0.04 Å for Ir–O (2.03 to 2.04 Å long) and −0.06 to +0.04 Å for Ba–O (2.77 to 3.05 Å long, and changing most at 2.90).", "For the three strongest lines by the unsettled areas, the sites with at least 15% of the kinetic energy are: Ir2 (89%) in the A1g line at 205 cm⁻¹; O2 (98%) in the A1g line at 792 cm⁻¹; O2 (76%) and O1 (24%) in the Eg line at 662 cm⁻¹. An element's sites are numbered in the structure's order.", "With a least direct gap of only 0.72 eV in r²SCAN, the Raman strengths are rough, and in our test a gap of 1.2 eV gave ZnO the wrong strongest line. They grow fast as a gap narrows, so any error in the gap shows in them, and a laser of 2.33 eV that is near the real gap, or above it, gives other strengths, by resonance.", "A separate calculation of its harmonic spectrum, by frozen waves, found no imaginary mode at its own wavevectors.", "The remaining notes are on the crystal's structure and ground state.", "In r²SCAN, a gap as narrow as this crystal's is often half the real one, or less."]}, "run_times": {"this_property": ["r²SCAN DFPT Γ-point phonons, permittivity and Born charges with their ground state (20 atoms, 196 k-points, further k-points of its own for the field's response): 1.9 min on 16 vCPUs (AMD EPYC).", "r²SCAN DFPT Raman tensors and χ⁽²⁾ with their ground state (20 atoms, 4×4×4 k-mesh, 7×7×7 k-mesh for the density and further k-points of its own for the field's response): 4.7 min on 16 vCPUs (Intel Xeon).", "Together these used 1.8 vCPU-hours."]}}